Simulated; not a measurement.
{"formula": "AuGa5Te8", "space_group": "C2", "property": "Bader charges", "method": {"name": "r²SCAN+rVV10, with Bader's analysis of the density", "program": "our DFT code", "known_error": "In our tests on over 100 crystals, our DFT code's and VASP's mean charges of an element differed by 0.01 e in the median, and by about 0.3 e at most, in perchlorates, where our DFT code's match a calculation with all the electrons."}, "notes": ["Sites are numbered by element in the order of the structure's list, and are given only where an element's atoms differ by 0.05 e or more.", "A Bader charge is not an oxidation state: in a salt it's usually smaller, and in an alloy it also counts how the atoms share the space.", "Our own script averages the atoms' charges, and gives any maximum of the density on a bond between two like atoms of a non-metal or metalloid to those atoms.", "The values leave out spin–orbit coupling.", "The remaining notes are on the crystal's structure and ground state.", "The ground state's two gaps alone don't show whether spin–orbit coupling has inverted the bands.", "Without spin–orbit coupling, a narrow gap in r²SCAN+rVV10 of a compound of Sb, Te, Hg or Tl can be too wide as well as too narrow.", "With spin–orbit coupling a gap in r²SCAN+rVV10 is usually too narrow, unless the bands are inverted, so it needn't be nearer the real one than the gap without."], "values": {"mean_charges_e": {"Au": -0.3, "Ga": 0.67, "Te": -0.38}, "charges_of_unlike_sites_e": {"Te1": -0.46, "Te2": -0.31, "Te3": -0.45, "Te4": -0.31}, "mean_basin_volumes_Å3": {"Au": 28.5, "Ga": 18.3, "Te": 38.3}}, "structure": {"cell": {"a": 8.474, "b": 11.872, "c": 8.479, "beta": 90.29}, "sites": [["Au", "2a", 0, 0, 0], ["Ga", "2a", 0, 0.4861, 0], ["Ga", "2b", 0, 0.0105, 0.5], ["Ga", "2b", 0, 0.4974, 0.5], ["Ga", "4c", 0.2351, 0.2481, 0.2494], ["Te", "4c", 0.0079, 0.6304, 0.2475], ["Te", "4c", 0.0274, 0.1363, 0.7466], ["Te", "4c", 0.2448, 0.868, 0.4825], ["Te", "4c", 0.2492, 0.3596, 0.9846]], "relaxed_in": "r²SCAN+rVV10", "starting_structure": "a guess, made by putting other elements into another crystal's structure, and relaxing or resizing it with learned potentials"}, "ground_state": {"method": "r²SCAN+rVV10", "program": "our DFT code", "energy_above_hull_meV_per_atom": 4, "magnetic_order": "none"}, "run_times": {"this_property": ["Our DFT code, r²SCAN+rVV10 single point with Bader charges (14 atoms, 5×5×5 k-mesh): 33 s on 16 vCPUs (AMD EPYC)."]}}